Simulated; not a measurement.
{"subject": "a clean grain boundary", "material": "Al3Sc (L12)", "boundary": "Σ21 (4-21)[11-2] symmetric tilt boundary", "method": "Plane-wave PAW DFT in our DFT code, at 0 K, without vibrations or spin–orbit coupling. The cell is a periodic bicrystal of 112 atoms, with two equivalent boundaries about 13 Å apart. r²SCAN relaxed its atoms (to 0.01 eV/Å, from a shaken start in place of the program's test for saddles) and its third vector, with the other two held at r²SCAN's bulk lattice. The boundary's energy is the bicrystal's excess over the perfect crystal, on the same k-points in the plane. The work of separation is the energy to part one boundary into two faces in the same repeat, so it has no plastic work and no larger reconstruction. The faces are as the cut leaves them, and may keep part of the boundary. r²SCAN relaxed the faces on a coarser mesh, and their energy is on the bicrystal's. The values in PBEsol and RPBE are single points on r²SCAN's structures, scaled evenly to each method's own bulk volume. The bicrystal's mesh has 48 k-points, a Gaussian smearing of 0.15 eV is extrapolated to none, and the smooth cutoff's middle is 450 eV in r²SCAN, 450 eV in PBEsol and 450 eV in RPBE. The search for lower electronic states was on for these energies.", "search": "Potentials only proposed the structures. 526 trials, many with annealing, varied the grains' slide and the boundary's number of atoms, in repeats of up to 2 coincidence cells, at the crystal's own composition. Most ran on the learned potential NEP89, and the learned potential PET-MAD ranked the best. The first two searches, which were independent, ended on the same energy. r²SCAN relaxed 4 candidates, and this is the lowest that ended soundly, or the simplest within 0.003 J/m² plus 0.7% of it. The cut is the weakest that the potential found among 91 flat and wavy ones, with the two weakest compared in r²SCAN.", "lab_check": "Our energies of conducting compounds' boundaries have no lab check, as we found no usable measurement.", "our_tests": "These are of samples from all our crystals. Of 62 boundaries searched again, about three times as long and from other seeds, 4 fell by 3 to 5% in energy and no other by over 1%. In 30, grains 1.7 times as thick changed the energy by 1.3% on average (at most 6.5%), and the excess volume by 0.03 Å (10% of its mean). Relaxing 13 again, with no symmetry and the program's own tolerances and test for saddles, left 12 within 0.5%, while one grain of the other transformed. On six, VASP's r²SCAN was within 3% of our DFT code's in the work of separation, and in the energy within 4%, or 0.003 J/m² for a twin of 0.02.", "doubts": ["Its work of separation is an upper bound, as a larger repeat or a further search may find a weaker cut."], "geometry": {"relation": "The upper grain is the lower one turned by 180° about the boundary's normal.", "disorientation_deg": 44.4, "lower_grain's_directions": {"x": "[11-2]", "y": "[132]"}, "r²SCAN_lattice_constants_A": [4.087, 4.087, 4.087], "in_series": ["symmetric tilt about [11-2], at 44.4° (the tilt angle, which is 0° on (1-10))"]}, "boundary_energy_J_m2": {"r²SCAN": 1.068, "PBEsol": 1.024, "RPBE": 0.888}, "work_of_separation_J_m2": {"r²SCAN": 2.17, "PBEsol": 2.35, "RPBE": 1.84}, "agreement": "The methods agree on the sign of the boundary's energy, and span 17% of r²SCAN's value. The methods agree on the sign of the work of separation, and span 24% of r²SCAN's value.", "r²SCAN_form": {"about": "A bond joins unlike atoms within 3.61 Å, so any between like atoms go uncounted. An atom is disturbed if its nearest shells, of twelve or more atoms, lie, as a root mean square, over a tenth of the shortest bond from their places in either grain. A hole's radius is the distance from its middle to the nearest nucleus. Counts are for one boundary.", "excess_volume_A3_per_A2": 0.47, "repeat_in_coincidence_cells": 1, "repeat's_area_A2": 76.5, "the_boundary's_plane_is": "a mirror", "disturbed_atoms_per_nm2": 23.5, "net_bonds_missing_per_nm2": 5.2, "bonds_cut_in_separation_per_nm2": 22.2, "shortest_distances_A": {"bicrystal": {"Al–Al": 2.57, "Al–Sc": 2.75, "Sc–Sc": 3.11}, "bulk": {"Al–Al": 2.89, "Al–Sc": 2.89, "Sc–Sc": 4.09}}, "roomiest_hole's_radius_A": {"bicrystal": 2.4, "bulk": 2.04}}, "r²SCAN_sites": {"about": "The 12 most disturbed of the boundary's unlike sites, and then the bulk's.", "columns": ["element", "height_over_the_boundary_A", "in_each_repeat", "bonds", "shortest_bond_A", "mean_bond_A", "voronoi_volume_A3"], "rows": [["Al", 0.0, 1, 4, 2.97, 3.05, 19.1], ["Al", 0.0, 1, 3, 2.76, 2.82, 16.7], ["Al", 0.0, 1, 5, 2.96, 3.2, 22.4], ["Sc", 0.0, 1, 10, 2.75, 2.84, 17.8], ["Al", 0.0, 1, 4, 2.83, 2.98, 19.0], ["Sc", 0.0, 1, 14, 2.95, 3.17, 21.5], ["Sc", 1.55, 2, 10, 2.87, 2.93, 19.1], ["Al", 1.42, 2, 3, 2.92, 3.02, 18.4], ["Al", 1.28, 2, 3, 2.8, 2.86, 16.7], ["Al", 1.3, 2, 4, 2.85, 2.91, 16.9], ["Al", 2.0, 2, 4, 2.78, 2.92, 19.0], ["Al", 1.92, 2, 4, 2.9, 3.01, 19.0], ["Sc", "bulk", null, 12, 2.89, 2.89, 17.1], ["Al", "bulk", null, 4, 2.89, 2.89, 17.1]]}, "r²SCAN_other_forms": [{"repeat_in_coincidence_cells": 1, "boundary_energy_J_m2": 1.101, "excess_volume_A3_per_A2": 0.34}, {"repeat_in_coincidence_cells": 1, "boundary_energy_J_m2": 1.158, "excess_volume_A3_per_A2": 0.44}], "r²SCAN_structure": {"about": "The relaxed bicrystal, in Cartesian Å. One boundary lies at z = 12.96, and the other at about 0.", "cell": [[5.005, -7.645, 0.0], [5.005, 7.645, 0.0], [0.0, 0.0, 25.917]], "atoms": ["Al 4.46 4.92 0.00", "Al 3.43 0.06 0.00", "Al 8.39 0.07 0.00", "Al 7.45 2.57 0.00", "Sc 4.26 -2.76 0.00", "Sc 2.47 2.73 0.00", "Al 5.02 2.12 1.28", "Al 4.99 -5.42 1.30", "Al 5.89 -0.54 1.42", "Sc 0.85 -0.52 1.55", "Al 6.74 4.39 1.92", "Al 6.60 -3.20 2.00", "Al 2.51 1.64 2.52", "Sc 7.52 1.60 2.58", "Al 3.41 -1.13 2.73", "Al 8.32 -1.10 2.83", "Sc 4.16 3.87 3.30", "Al 4.16 -3.78 3.34", "Al 5.00 1.09 3.83", "Al 5.00 -6.57 3.84", "Al 5.85 6.01 4.20", "Sc 5.85 -1.61 4.25", "Al 6.66 -4.35 4.68", "Al 6.68 3.30 4.68", "Sc 2.51 0.53 5.12", "Al 7.51 0.53 5.17", "Al 3.35 -2.20 5.55", "Al 8.34 -2.19 5.57", "Al 4.16 2.75 6.03", "Sc 4.15 -4.93 6.07", "Al 0.00 0.00 6.48", "Al 5.01 0.00 6.48", "Sc 5.86 4.93 6.89", "Al 5.85 -2.75 6.93", "Al 1.67 2.19 7.38", "Al 6.66 2.20 7.41", "Al 2.50 -0.53 7.79", "Sc 7.50 -0.53 7.84", "Al 3.33 -3.30 8.28", "Al 3.35 4.35 8.28", "Sc 4.16 1.61 8.71", "Al 4.16 -6.01 8.76", "Al 5.01 6.57 9.12", "Al 5.01 -1.09 9.13", "Al 5.85 3.78 9.61", "Sc 5.85 -3.87 9.66", "Al 1.69 1.10 10.13", "Al 6.60 1.13 10.22", "Sc 2.49 -1.60 10.38", "Al 7.50 -1.64 10.44", "Al 3.41 3.20 10.96", "Al 3.27 -4.39 11.04", "Sc 9.16 0.52 11.41", "Al 4.12 0.54 11.54", "Al 5.02 5.42 11.65", "Al 4.99 -2.12 11.67", "Al 5.55 -4.92 12.96", "Al 6.58 -0.06 12.96", "Al 1.62 -0.07 12.96", "Al 2.56 -2.57 12.96", "Sc 5.75 2.76 12.96", "Sc 7.54 -2.73 12.96", "Al 4.99 -2.12 14.24", "Al 5.02 5.42 14.26", "Al 4.12 0.54 14.38", "Sc 9.16 0.52 14.51", "Al 3.27 -4.39 14.87", "Al 3.41 3.20 14.96", "Al 7.50 -1.64 15.48", "Sc 2.49 -1.60 15.54", "Al 6.60 1.13 15.69", "Al 1.69 1.10 15.79", "Sc 5.85 -3.87 16.26", "Al 5.85 3.78 16.30", "Al 5.01 -1.09 16.79", "Al 5.01 6.57 16.80", "Al 4.16 -6.01 17.16", "Sc 4.16 1.61 17.21", "Al 3.35 4.35 17.64", "Al 3.33 -3.30 17.64", "Sc 7.50 -0.53 18.08", "Al 2.50 -0.53 18.13", "Al 6.66 2.20 18.51", "Al 1.67 2.19 18.53", "Al 5.85 -2.75 18.99", "Sc 5.86 4.93 19.03", "Al 0.00 0.00 19.44", "Al 5.01 0.00 19.44", "Sc 4.15 -4.93 19.85", "Al 4.16 2.75 19.88", "Al 8.34 -2.19 20.34", "Al 3.35 -2.20 20.37", "Al 7.51 0.53 20.75", "Sc 2.51 0.53 20.80", "Al 6.68 3.30 21.23", "Al 6.66 -4.35 21.24", "Sc 5.85 -1.61 21.67", "Al 5.85 6.01 21.72", "Al 5.00 -6.57 22.08", "Al 5.00 1.09 22.09", "Al 4.16 -3.78 22.57", "Sc 4.16 3.87 22.62", "Al 8.32 -1.10 23.09", "Al 3.41 -1.13 23.18", "Sc 7.52 1.60 23.34", "Al 2.51 1.64 23.40", "Al 6.60 -3.20 23.92", "Al 6.74 4.39 24.00", "Sc 0.85 -0.52 24.36", "Al 5.89 -0.54 24.50", "Al 4.99 -5.42 24.61", "Al 5.02 2.12 24.63"]}, "run_times": ["search for the boundary's low forms, on the learned potential NEP89 (in LAMMPS) and the learned potential PET-MAD, 2 runs: 511 to 570 s each on 16 vCPUs (AMD EPYC).", "r²SCAN relaxation of the bulk, in our DFT code (4 atoms): 14 s on 16 vCPUs (AMD EPYC).", "r²SCAN relaxation of one form of the boundary, with single points of it and of the perfect crystal, in our DFT code, 3 runs (112 atoms): 248 to 693 s each on 16 vCPUs (AMD EPYC, Intel Xeon).", "r²SCAN relaxation of one form of the boundary, with single points of it and of the perfect crystal, in our DFT code (216 atoms): 311 s on 32 vCPUs (Intel Xeon).", "r²SCAN single points of the bicrystal and the perfect crystal, in our DFT code, 3 runs (112 atoms): 256 to 413 s each on 32 vCPUs (AMD EPYC).", "search for the weakest cut, on the learned potential PET-MAD (112 atoms): 219 s on 16 vCPUs (AMD EPYC).", "r²SCAN relaxation and single point of the cleaved cell, in our DFT code, 2 runs (112 atoms): 453 to 573 s each on 32 vCPUs (AMD EPYC).", "PBEsol relaxation of the bulk, in our DFT code (4 atoms): 10 s on 16 vCPUs (AMD EPYC).", "PBEsol single points of the bicrystal and the perfect crystal, in our DFT code (112 atoms): 307 s on 16 vCPUs (AMD EPYC).", "PBEsol single point of the cleaved cell, in our DFT code (112 atoms): 223 s on 32 vCPUs (AMD EPYC).", "RPBE relaxation of the bulk, in our DFT code (4 atoms): 14 s on 16 vCPUs (AMD EPYC).", "RPBE single points of the bicrystal and the perfect crystal, in our DFT code (112 atoms): 284 s on 16 vCPUs (AMD EPYC).", "RPBE single point of the cleaved cell, in our DFT code (112 atoms): 239 s on 32 vCPUs (AMD EPYC)."]}